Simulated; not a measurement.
{"formula": "Ce2At3Br3", "space_group": "P-6", "property": "effective masses", "method": {"name": "r²SCAN+rVV10 without spin–orbit coupling or phonons, as the bare bands' conductivity masses, averaged over each edge's carriers at 300 K", "program": "The DFT code and BoltzTraP2 26.3.1"}, "notes": ["A carrier's mass is the harmonic mean over directions.", "The distance to the next band is the least at one k-point, among the states within 0.1 eV of the edge.", "Spin–orbit coupling on its heavy atoms can change the masses markedly.", "The moments are held in their order, which a real crystal may have lost at 300 K. Another order, even of nearly the same energy, can halve or double a heavy mass.", "Values are capped at 50 mₑ. A heavier mass is only rough, and the interpolation's noise can make it far too light.", "The remaining notes are on the crystal's structure and ground state.", "Nearly all the compounds of At from which the hull is built are copies of like elements' compounds, so a missing competing phase is likelier than usual.", "r²SCAN leaves the 4f electron of trivalent Ce at the Fermi level, which can make an insulator a metal. A partly filled 4f shell has several states in r²SCAN, and a calculation can end in one that is up to 0.1 eV per atom above the lowest. Spin–orbit coupling, left out unless a result names it, is strong in At. In our r²SCAN tests it raised four astatides' formation energies by 0.2 eV per At atom, lowered KAtF₄'s by as much, and narrowed the astatides' gaps by up to 0.9 eV.", "r²SCAN+rVV10 can choose the wrong magnetic order, or give one to a crystal that really has none."], "caution": "Some of these results are doubtful; see the notes after them.", "values": {"electron_mass_mₑ": "over 50", "electron_masses_by_direction_mₑ": {"in the ab plane": "over 50", "along c": "over 50"}, "electron_density_of_states_mass_mₑ": 42, "effective_density_of_conduction_states_at_300_K_per_cm3": 6.9e+21, "distance_to_the_next_conduction_band_of_its_spin_eV": 0.0, "hole_mass_mₑ": "over 50", "hole_masses_by_direction_mₑ": {"in the ab plane": "over 50", "along c": "over 50"}, "hole_density_of_states_mass_mₑ": 28, "effective_density_of_valence_states_at_300_K_per_cm3": 3.7e+21, "distance_to_the_next_valence_band_of_its_spin_eV": 0.0}, "structure": {"cell": {"a": 8.516, "c": 4.529}, "sites": [["Ce", "1a", 0, 0, 0], ["Ce", "1d", "1/3", "2/3", 0.5], ["At", "3j", 0.0143, 0.419, 0], ["Br", "3k", 0.2451, 0.2407, 0.5]], "relaxed_in": "r²SCAN+rVV10", "starting_structure": "a guess, made by putting other elements into another crystal's structure, with its cell estimated from like compounds, by learned potentials and a fit to DFT's volumes"}, "ground_state": {"method": "r²SCAN+rVV10", "program": "dft", "energy_above_hull_meV_per_atom": 12, "magnetic_order": "antiferromagnetic", "kind_of_order_is_decided_in_this_method": false}, "notes_on_the_results": {"notes": ["Electrons: 1300 mₑ in the ab plane and 240 along c, with a harmonic mean of 510. Their density-of-states mass, with all bands and valleys, is 42.3 mₑ. At the edge's own wavevector, the next band of its spin lies 0.01 eV higher. Among the states within 0.1 eV of the edge, that vertical distance falls to zero.", "Holes: 690 mₑ in the ab plane and 85 along c, with a harmonic mean of 200. Their density-of-states mass, with all bands and valleys, is 28.0 mₑ. At the edge's own wavevector, the next band of its spin lies 0.03 eV lower. Among the states within 0.1 eV of the edge, that vertical distance falls to zero.", "The gap of these bands, 1.02 eV, is well under HSE06's, 3.24, so their edges may be other states than the real ones, or have other shapes.", "The conduction band may be cerium's 4f, which r²SCAN misplaces.", "The magnetic cell is twice as large as the crystal's primitive cell. That folds the bands, so the next band can be the same one, brought from another wavevector.", "A check of the slopes at some points suggests that the interpolation makes the holes about 11% too heavy.", "The remaining notes are on the crystal's structure and ground state.", "The magnetic order is undecided, since the states that were compared may fill their orbitals differently.", "Relaxing the crystal in its magnetic order failed or led to another order, so its structure is not its own minimum.", "Beside the open 4f shell of trivalent Ce, the gap in r²SCAN+rVV10 usually opens at the 4f levels, and one of this size was typically a third of HSE06's in our tests."], "on_the_method": {"known_error": "We have no test on magnets or on bands as narrow as its electrons' and holes', whose masses depend strongly on the functional, and whose real carriers often hop as small polarons."}}, "run_times": {"this_property": ["r²SCAN+rVV10 single point with band energies, 4 runs (16 atoms, 100 k-points, spin-polarised): from 11 min (bands at 23 k-points) to 36 min (bands at 320 k-points) on 16 vCPUs (Intel Xeon), summing to 89 min.", "BoltzTraP2, band interpolation and Boltzmann transport (16 atoms, 16 bands, 27 irreducible k-points): 4 s on 4 vCPUs (Intel Xeon).", "Together these used 24 vCPU-hours."]}}